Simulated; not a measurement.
{"material": "Fddd TiGe₂(111) on I-42m Ag₂ZnSnS₄(110)", "family": "metals on semiconductors and insulators", "design": {"substrate": "Ag2ZnSnS4", "film": "TiGe2", "fit": 1}, "method": "One abrupt interface between two stoichiometric slabs in vacuum, at 0 K, with the film strained to the substrate. Indices are on the axes of each space group's standard setting. Each crystal was relaxed beforehand in r²SCAN+rVV10 in VASP. The learned potential PET-MAD ranked its faces and endings, and with D3 chose the arrangement, and but for magnetic metals and some other magnets set the film's thinning and inner displacements and each slab's far face, which DFT holds as they are. r²SCAN+rVV10 in our DFT code (PAW, 480 eV, dipole correction) relaxed up to 6 Å on each side of the interface, and the same atoms of each slab alone, for up to three pairs of endings. The values are those of the pair with the highest work of separation less the cost of its two cuts, which is the potential's less what the bare slabs gain in DFT. Band edges are those of the unstrained bulk crystals in HSE06, plus any spin–orbit shift from r²SCAN in VASP, lined up by the atoms' potentials in each slab's middle, and followed to the interface along any field there.", "check_against_measurements": {"summary": "The barriers were compared with published measurements on 249 pairs, whatever face was measured and with a pair's two barriers related by its measured gap, and were 0.45 eV off for electrons and 0.53 for holes (root mean square), with the largest misses on wide gaps. Their differences between two substrates under one metal beat predicting none, though for electrons only narrowly without the gaps of over 5 eV, but those between two metals on one substrate didn't: they were 0.44 eV off against 0.38, though 70% of those measured at 0.2 eV or more had the right sign. The works were compared with those of 62 pairs, mostly from liquid drops on ceramics or glass and then raised by 28% (the median by which the solid metals' calculated surface energies exceed their liquids' measured surface tensions), and were 0.76 J/m² too high on average, most of all on nitrides, SiC and diamond, and their differences were worse than predicting none (1.04 against 0.54 J/m²). The dipole is unchecked. Where two metals' barriers were calculated to differ by 0.65 eV or more, the measured difference was typically a third of that, so a ranking of metals is the calculation's, and may not hold in real contacts. The 25 electron barriers that were calculated at 0.6 eV or less, with 1.5 eV or more for holes, were 0.5 eV too low on average. About a fifth of the library was added after this comparison: most of its magnets, ordered alloys and semimetals, every crystal of over 24 atoms, and those with Pr, Nd or a noble gas. Eleven electron barriers with those metals, seven of them Cr's, were then 0.77 eV off, or 0.43 without Cr on BN, which was 2.2 eV too low. Three more were stopped unfinished.", "properties": {"electron barrier": {"bar": "missed, with an error in a change of substrate of 0.63 eV, against a bar of 0.40 and 1.31 for predicting no change", "least_change_taken_as_resolved": "0.65 eV"}, "hole barrier": {"bar": "missed, with an error in a change of substrate of 0.80 eV, against a bar of 0.40 and 1.71 for predicting no change", "least_change_taken_as_resolved": "0.8 eV"}}, "failed": {"a barrier's change between two metals on one substrate": "an error of 0.44 eV, against a bar of 0.40 and 0.38 for predicting no change", "work of separation": "an error in a change of 1.04 J/m², against a bar of 0.45 and 0.54 for predicting no change"}}, "known_limit": "Against measurements of liquid metals on crystals with a gap, this method's works of separation did worse than predicting no change. They are those of ideal, clean faces, and can be many times the measured ones, above all on diamond, SiC and nitrides. Our DFT code often warns that a k-mesh, which is shifted off Γ, lacks the crystal's symmetry. For 107 bulk crystals with that warning, the HSE06 gaps were within 0.1 eV of VASP's. Its effect on the slabs is untested.", "warnings": ["Nothing tests how far the two crystals would react in time, or whether this interface could be grown. Other faces, endings or oxygen contents can give very different values."], "caution": "Some of these results are doubtful; see the notes after them.", "substrate": {"formula": "Ag2ZnSnS4", "space_group": "I-42m", "lattice_lengths_A": [5.451, 5.451, 12.152], "face": "(110)", "cells_in_the_ending": 1, "outer_planes_before_relaxing": "AgS, ZnSnS₂ at 2.0 Å (the cut goes through a plane of Ag₂S₂, and leaves it partly filled, with AgS)", "on_the_relaxed_bare_face": "each element's outermost atom lies at a depth of 0.0 Å for S, 0.9 Å for Ag, 2.0 Å for Sn and 2.6 Å for Zn", "hse06_gap_eV": 1.32, "r2scan_rvv10_gap_without_spin_orbit_coupling_eV": 0.64, "spin_orbit_coupling_included": true, "bare_ionisation_energy_eV": 6.51, "bare_electron_affinity_eV": 5.18}, "film": {"formula": "TiGe2", "space_group": "Fddd", "lattice_lengths_A": [5.016, 8.589, 8.74], "face": "(111)", "cells_in_the_ending": 1, "outer_planes_before_relaxing": "Ge, Ge at 1.0 Å, Ti at 1.3 Å, Ti at 2.3 Å", "on_the_relaxed_bare_face": "each element's outermost atom lies at a depth of 0.0 Å for Ge and 1.1 Å for Ti", "note": "The lattice lengths are the unstrained crystal's, and the bare levels the strained film's.", "bare_work_function_eV": 4.44}, "fit": "4 cells of TiGe₂(111) on 2 of Ag₂ZnSnS₄(110), with [2-1-1] along [1-10], in 93.7 Å² and 168 atoms; the film is strained by −0.6% and −2.9% in the plane and +1.4% along its normal", "values": {"electron_barrier_eV": -0.02, "hole_barrier_eV": 1.34, "work_of_separation_J_per_m2": 0.76, "shortest_distance_across_A": 2.38, "interface_dipole_eV": -0.73}, "standard_errors": {"electron_barrier_eV": 0.2, "hole_barrier_eV": 0.2, "interface_dipole_eV": 0.2}, "definitions": {"electron_barrier_eV": "The substrate's conduction edge less the Fermi level.", "hole_barrier_eV": "The Fermi level less the substrate's valence edge.", "work_of_separation_J_per_m2": "The energy to part the interface into two relaxed slabs, with the film still strained.", "shortest_distance_across_A": "The shortest distance between an atom of the substrate and one of the film.", "interface_dipole_eV": "How far joining raises the film's levels against the substrate's, from where a common vacuum level puts them.", "standard_errors": "Rough allowances for tied endings, a field in a slab, charge in r²SCAN's bands or a semimetal's gap on the k-mesh. They aren't statistical, and leave out the method's own error."}, "search": ["the learned potential PET-MAD, with D3's dispersion, relaxed 32 placings, and has a work of separation of 0.78 J/m² for this one", "Ag₂ZnSnS₄ ends, before relaxing and in one cell of its face, in AgS, ZnSnS₂ at 2.0 Å (the cut goes through a plane of Ag₂S₂, and leaves it partly filled, with AgS)", "TiGe₂ ends, before relaxing and in one cell of its face, in Ge, Ge at 1.0 Å, Ti at 1.3 Å, Ti at 2.3 Å"], "other_endings": [], "bonding": "shortest distance across 2.38 Å (Ge–S, the film's atom first); contacts within 1.17 times their covalent radii and 0.7 Å of both atoms' shortest: Ge–S 2.1 per nm² at 2.38–2.39 Å, Ge–Ag 4.3 per nm² at 2.53–2.64 Å, Ge–Zn 1.1 per nm² at 2.58 Å, Ti–S 1.1 per nm² at 2.68 Å, Ti–Ag 2.1 per nm² at 2.92–2.97 Å", "structure": {"cell_A": [[4.129, 6.509, 0.0], [-10.261, 6.509, 0.0], [0.0, 0.0, 50.4]], "symbols": "S Ag Zn Sn S S S Ag Ag S Zn Sn S S S Ag Ag S Zn Sn S S S Ag Ag S Zn Sn S S S Ag Ag S Zn Sn S S S Ag Ag S Zn Sn S S Ag S S Ag Zn Sn S S S Ag Ag S Zn Sn S S S Ag Ag S Zn Sn S S S Ag Ag S Zn Sn S S S Ag Ag S Zn Sn S S S Ag Ag S Zn Sn S S Ag S Ge Ge Ti Ti Ge Ge Ge Ge Ti Ti Ge Ge Ge Ge Ti Ti Ge Ge Ge Ge Ti Ti Ge Ge Ge Ge Ti Ti Ge Ge Ge Ge Ti Ti Ge Ge Ge Ge Ti Ti Ge Ge Ge Ge Ti Ti Ge Ge Ge Ge Ti Ti Ge Ge Ge Ge Ti Ti Ge Ge Ge Ge Ti Ti Ge Ge Ge Ge Ti Ti Ge Ge", "substrate_atoms": 96, "positions_from_the_learned_potential_A": [[-2.11, 5.61, 7.43], [0.05, 5.73, 8.29], [1.78, 3.29, 10.05], [-2.94, 6.49, 9.42], [1.97, 5.53, 9.61], [-0.13, 2.4, 9.28], [-6.94, 8.99, 11.5], [-1.34, 3.27, 11.31], [0.46, 6.43, 11.47], [-1.95, 5.74, 11.53], [-3.07, 6.51, 13.42], [-8.2, 9.76, 13.42], [-0.17, 2.34, 13.42], [1.94, 5.67, 13.42], [-1.88, 5.76, 15.3], [0.53, 6.51, 15.35], [-1.53, 3.25, 15.35], [-7.02, 9.01, 15.4], [-8.2, 9.76, 17.28], [-3.07, 6.51, 17.28], [1.89, 5.59, 17.28], [-0.12, 2.42, 17.28], [-7.02, 9.01, 19.16], [-1.53, 3.25, 19.2], [0.53, 6.51, 19.2], [-1.88, 5.76, 19.25], [-3.07, 6.51, 21.13], [-8.2, 9.76, 21.13], [-0.17, 2.34, 21.13], [1.94, 5.67, 21.13], [-1.88, 5.76, 23.01], [0.53, 6.51, 23.06], [-1.53, 3.25, 23.06], [-7.02, 9.01, 23.11], [-8.2, 9.76, 24.99], [-3.07, 6.51, 24.99], [1.89, 5.59, 24.99], [-0.12, 2.42, 24.99], [-7.05, 8.9, 26.85], [-1.47, 3.23, 26.97], [0.72, 6.42, 27.1], [-1.84, 5.75, 26.97], [-6.13, 12.8, 29.11], [-8.17, 9.67, 28.87], [-0.16, 2.21, 28.88], [1.9, 5.53, 29.12], [-4.31, 10.03, 30.55], [-6.84, 8.97, 30.84], [-5.17, 12.12, 7.43], [-7.15, 5.73, 8.29], [-1.28, 9.8, 10.05], [-10.14, 6.49, 9.42], [-5.22, 5.53, 9.61], [-3.19, 8.91, 9.28], [-3.87, 2.48, 11.5], [-4.4, 9.78, 11.31], [-6.73, 6.43, 11.47], [-5.01, 12.24, 11.53], [-10.26, 6.51, 13.42], [-1.0, 9.76, 13.42], [-3.24, 8.84, 13.42], [-5.25, 5.67, 13.42], [-9.08, 5.76, 15.3], [-6.66, 6.51, 15.35], [-4.6, 9.76, 15.35], [-3.95, 2.51, 15.4], [-5.13, 3.25, 17.28], [-10.26, 6.51, 17.28], [-5.31, 5.59, 17.28], [-3.19, 8.93, 17.28], [-3.95, 2.51, 19.16], [-4.6, 9.76, 19.2], [-6.66, 6.51, 19.2], [-9.08, 5.76, 19.25], [-10.26, 6.51, 21.13], [-1.0, 9.76, 21.13], [-3.24, 8.84, 21.13], [-5.25, 5.67, 21.13], [-9.08, 5.76, 23.01], [-6.66, 6.51, 23.06], [-4.6, 9.76, 23.06], [-3.95, 2.51, 23.11], [-5.13, 3.25, 24.99], [-10.26, 6.51, 24.99], [-5.31, 5.59, 24.99], [-3.19, 8.93, 24.99], [0.26, 8.94, 26.68], [-4.69, 9.82, 26.81], [-6.65, 6.36, 27.02], [-5.02, 12.28, 27.06], [-3.46, 6.45, 28.38], [-1.02, 9.54, 28.62], [-3.31, 8.71, 28.73], [-5.35, 5.44, 29.06], [-1.62, 2.95, 30.79], [0.36, 8.23, 30.06], [-2.3, 4.9, 42.97], [-4.34, 6.4, 42.33], [-4.62, 3.86, 41.87], [-1.58, 2.84, 41.02], [-2.52, 5.23, 40.5], [-4.08, 2.6, 39.69], [-5.05, 4.98, 39.31], [-2.0, 4.0, 38.31], [-2.92, 6.39, 38.0], [-4.5, 3.82, 37.05], [-5.39, 6.21, 36.72], [-2.35, 5.25, 35.74], [-2.8, 2.75, 35.43], [-4.9, 4.96, 34.56], [-1.13, 8.98, 34.07], [-2.78, 6.39, 33.16], [-3.07, 3.84, 32.8], [-5.04, 5.34, 32.03], [-7.43, 8.15, 42.97], [0.79, 3.14, 42.33], [-9.75, 7.12, 41.87], [-6.71, 6.09, 41.02], [-7.66, 8.48, 40.5], [-9.21, 5.85, 39.69], [0.08, 1.73, 39.31], [-7.13, 7.26, 38.31], [-8.05, 9.64, 38.0], [-9.62, 7.07, 37.04], [-0.25, 2.95, 36.75], [-7.43, 8.54, 35.69], [-8.01, 6.06, 35.2], [0.29, 1.72, 34.62], [-6.43, 12.27, 33.96], [-7.97, 9.64, 33.11], [-7.62, 7.21, 32.25], [0.14, 1.63, 32.2], [-2.8, 9.78, 42.97], [-4.84, 11.28, 42.33], [-5.12, 8.75, 41.87], [-2.08, 7.72, 41.02], [-3.03, 10.11, 40.5], [-4.58, 7.48, 39.69], [-5.55, 9.86, 39.31], [-2.5, 8.89, 38.31], [-3.42, 11.27, 38.0], [-5.0, 8.72, 37.03], [-5.86, 11.08, 36.59], [-2.89, 10.16, 35.69], [-3.31, 7.66, 35.35], [-5.45, 9.9, 34.12], [-5.74, 7.35, 34.11], [-7.36, 4.77, 33.08], [-3.53, 8.77, 32.72], [-5.33, 12.15, 31.47], [2.33, 6.52, 42.97], [0.29, 8.02, 42.33], [0.01, 5.49, 41.87], [-7.21, 10.98, 41.02], [2.11, 6.85, 40.5], [0.55, 4.22, 39.69], [-0.42, 6.61, 39.31], [2.63, 5.63, 38.31], [1.71, 8.02, 38.0], [0.13, 5.44, 37.06], [-0.77, 7.82, 36.7], [2.26, 6.87, 35.75], [1.78, 4.4, 35.31], [-0.26, 6.55, 34.5], [-0.7, 4.08, 34.05], [1.79, 7.97, 33.28], [1.41, 5.46, 32.61], [-0.53, 7.08, 31.95]], "relaxed_positions_A": [[-2.11, 5.61, 7.43], [0.05, 5.73, 8.29], [1.78, 3.29, 10.05], [-2.94, 6.49, 9.42], [1.97, 5.53, 9.61], [-0.13, 2.4, 9.28], [-6.94, 8.99, 11.5], [-1.34, 3.27, 11.31], [0.46, 6.43, 11.47], [-1.95, 5.74, 11.53], [-3.07, 6.51, 13.42], [-8.2, 9.76, 13.42], [-0.17, 2.34, 13.42], [1.94, 5.67, 13.42], [-1.88, 5.76, 15.3], [0.53, 6.51, 15.35], [-1.53, 3.25, 15.35], [-7.02, 9.01, 15.4], [-8.2, 9.76, 17.28], [-3.07, 6.51, 17.28], [1.89, 5.59, 17.28], [-0.12, 2.42, 17.28], [-7.02, 9.01, 19.16], [-1.53, 3.25, 19.2], [0.53, 6.51, 19.2], [-1.88, 5.76, 19.25], [-3.07, 6.51, 21.13], [-8.2, 9.76, 21.13], [-0.17, 2.34, 21.13], [1.94, 5.67, 21.13], [-1.88, 5.76, 23.01], [0.53, 6.51, 23.06], [-1.53, 3.25, 23.06], [-7.02, 9.01, 23.11], [-8.2, 9.76, 24.99], [-3.07, 6.51, 24.99], [1.89, 5.59, 24.99], [-0.12, 2.42, 24.99], [-7.04, 8.9, 26.83], [-1.48, 3.19, 26.99], [0.72, 6.44, 27.1], [-1.83, 5.73, 26.94], [-6.14, 12.83, 29.15], [-8.17, 9.69, 28.84], [-0.16, 2.23, 28.9], [1.89, 5.55, 29.12], [-4.19, 9.99, 30.59], [-6.84, 9.01, 30.79], [-5.17, 12.12, 7.43], [-7.15, 5.73, 8.29], [-1.28, 9.8, 10.05], [-10.14, 6.49, 9.42], [-5.22, 5.53, 9.61], [-3.19, 8.91, 9.28], [-3.87, 2.48, 11.5], [-4.4, 9.78, 11.31], [-6.73, 6.43, 11.47], [-5.01, 12.24, 11.53], [-10.26, 6.51, 13.42], [-1.0, 9.76, 13.42], [-3.24, 8.84, 13.42], [-5.25, 5.67, 13.42], [-9.08, 5.76, 15.3], [-6.66, 6.51, 15.35], [-4.6, 9.76, 15.35], [-3.95, 2.51, 15.4], [-5.13, 3.25, 17.28], [-10.26, 6.51, 17.28], [-5.31, 5.59, 17.28], [-3.19, 8.93, 17.28], [-3.95, 2.51, 19.16], [-4.6, 9.76, 19.2], [-6.66, 6.51, 19.2], [-9.08, 5.76, 19.25], [-10.26, 6.51, 21.13], [-1.0, 9.76, 21.13], [-3.24, 8.84, 21.13], [-5.25, 5.67, 21.13], [-9.08, 5.76, 23.01], [-6.66, 6.51, 23.06], [-4.6, 9.76, 23.06], [-3.95, 2.51, 23.11], [-5.13, 3.25, 24.99], [-10.26, 6.51, 24.99], [-5.31, 5.59, 24.99], [-3.19, 8.93, 24.99], [0.25, 8.94, 26.67], [-4.69, 9.84, 26.82], [-6.66, 6.35, 27.03], [-5.02, 12.3, 27.05], [-3.41, 6.45, 28.39], [-1.0, 9.56, 28.64], [-3.29, 8.72, 28.71], [-5.33, 5.47, 29.03], [-1.53, 2.93, 30.92], [0.39, 8.28, 30.1], [-2.3, 4.92, 43.01], [-4.34, 6.42, 42.38], [-4.62, 3.89, 41.91], [-1.58, 2.86, 41.06], [-2.53, 5.25, 40.54], [-4.08, 2.62, 39.73], [-5.05, 5.01, 39.36], [-2.0, 4.03, 38.35], [-2.92, 6.42, 38.04], [-4.51, 3.83, 37.08], [-5.41, 6.21, 36.75], [-2.37, 5.25, 35.77], [-2.81, 2.75, 35.45], [-4.9, 4.96, 34.57], [-1.12, 8.98, 34.12], [-2.76, 6.39, 33.22], [-3.09, 3.85, 32.85], [-5.06, 5.35, 32.05], [-7.43, 8.18, 43.01], [0.79, 3.17, 42.38], [-9.75, 7.15, 41.91], [-6.72, 6.12, 41.06], [-7.66, 8.51, 40.54], [-9.21, 5.88, 39.73], [0.08, 1.75, 39.36], [-7.13, 7.28, 38.35], [-8.05, 9.67, 38.04], [-9.61, 7.08, 37.08], [-0.26, 2.96, 36.79], [-7.45, 8.53, 35.73], [-7.99, 6.05, 35.23], [0.27, 1.74, 34.65], [-6.42, 12.27, 34.0], [-7.99, 9.64, 33.13], [-7.58, 7.24, 32.21], [0.14, 1.47, 32.26], [-2.8, 9.81, 43.01], [-4.84, 11.3, 42.38], [-5.12, 8.77, 41.91], [-2.09, 7.75, 41.06], [-3.03, 10.13, 40.54], [-4.58, 7.5, 39.73], [-5.56, 9.89, 39.36], [-2.5, 8.91, 38.35], [-3.42, 11.3, 38.04], [-5.0, 8.72, 37.05], [-5.87, 11.09, 36.61], [-2.92, 10.15, 35.72], [-3.3, 7.66, 35.4], [-5.46, 9.89, 34.12], [-5.75, 7.36, 34.14], [-7.38, 4.76, 33.1], [-3.55, 8.74, 32.76], [-5.26, 12.1, 31.46], [2.33, 6.55, 43.01], [0.29, 8.05, 42.38], [0.01, 5.52, 41.91], [-7.22, 11.0, 41.06], [2.1, 6.88, 40.54], [0.55, 4.25, 39.73], [-0.42, 6.63, 39.36], [2.63, 5.66, 38.35], [1.71, 8.04, 38.04], [0.15, 5.46, 37.1], [-0.78, 7.83, 36.73], [2.25, 6.87, 35.78], [1.79, 4.4, 35.34], [-0.26, 6.55, 34.52], [-0.69, 4.1, 34.09], [1.74, 7.97, 33.3], [1.39, 5.47, 32.63], [-0.55, 7.11, 31.95]], "largest_force_eV_per_A": 0.038}, "notes_on_the_results": {"warnings": ["Ag₂ZnSnS₄'s bare levels, and so the dipole, are those of its partly filled plane, and may be far from a real surface's. So may the line-up, where the crystals hardly bond.", "The Fermi level has reached r²SCAN's own conduction band, whose carriers hold it back, so the barriers are less sure. The edges are read just behind the relaxed atoms.", "A negative barrier's size isn't reliable, since the edges were corrected after the charge had settled, and the k-mesh misses the band's extremum. It means that there is little or no barrier, and that the other is about the gap.", "The joined cell has rearranged, moving an atom of Ge in TiGe₂ by 1.6 Å, and another search could end elsewhere."]}, "run_times": ["structure search with the learned potential PET-MAD and D3 (168 atoms): 263 s on 16 vCPUs (Intel Xeon).", "r²SCAN+rVV10 potentials and edges of a bulk crystal in our DFT code (8 atoms): 5 s on 16 vCPUs (AMD EPYC).", "HSE06 band edges of a bulk crystal in our DFT code (8 atoms): 12 s on 16 vCPUs (AMD EPYC).", "r²SCAN+rVV10 relaxation of a slab in our DFT code, 3 runs (72 to 168 atoms): 57 to 647 s each on 16 vCPUs (AMD EPYC, Intel Xeon).", "r²SCAN+rVV10 single point of a slab in our DFT code (168 atoms): 351 s on 60 vCPUs (Intel Xeon).", "r²SCAN+rVV10 single point of a slab in our DFT code, 2 runs (72 to 96 atoms): 33 to 124 s each on 16 vCPUs (AMD EPYC)."]}